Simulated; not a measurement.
{"series": "Wet etching by OH⁻, with 4 further water molecules: Si(OH)₃ bound to N", "what_changes": "the group that leaves", "about": "These values are gathered from the members' own records, and the series may have further members that aren't given here. A pair of members is compared in the methods that have both. The methods disagree on it if two put it in opposite orders, each by more than any stated margin, and it's otherwise too close to tell if one is within that margin. Signs are counted likewise. A percentage is null where the mean size is within the margin. Agreement between methods doesn't show that they're right.", "quantities": [{"quantity": "the free-energy barrier at 25 °C, in kJ/mol, as the largest rise from the separate reactants, their complex or an intermediate", "methods_and_checks": ["Each cluster is a free molecule, whose name gives the bond that breaks after a dash, or as atoms 1 and 2 of its SMILES, and one step's rate isn't a film's etch rate. The functionals' values are def2-TZVPD single points by PySCF 2.15.1, in SMD water unless another continuum is named, on B3LYP-D4's structures, which a learned potential proposed, and with B3LYP-D4's vibrations. Any CCSD(T) is Psi4 1.11's DLPNO, with MP2's correction to the basis limit and ωB97M-V's solvation. The separate reactants are the cluster alone, and the etchant with its waters, each at 1 mol/L but for water, which is pure. Every method's barrier is along the path whose top is the lowest found by ωB97M-V, though it may start from a minimum beside that path, and every method's highest free energy is on that same path, which needn't be the lowest by the other methods. These calculations missed their check against measurements. ωB97M-V's barriers are 13 kJ/mol (17%) off on average for molecules in water, and order 49 of 53 clearly different pairs rightly, but its differences are about as far off as the measured ones are large. Against films' etch rates it's 27 kJ/mol (30%) off for Si, Ge and their compounds, and 44 (54%) too low for metals' oxides. It orders only 24 of 35 clear pairs of films rightly, and wrongly makes nitride faster than silica in dilute HF, and Ge slower than Si in H₂O₂.", "Water's own path also runs in such a bath, so a barrier above water's doesn't mean that this etchant slows the step."], "members": [{"member": "Si(OH)₃–NH₂", "note": "Associative.", "ωB97M-V": 47.2, "PBE0-D3(BJ)": 54.7, "r²SCAN-D4": 53.4, "LC-ωPBE-D3(BJ)": 54.2, "CCSD(T)": 51.5, "ωB97M-V in C-PCM": 47.7}, {"member": "Si(OH)₃–NHSiH₃", "note": "Associative.", "ωB97M-V": 61.5, "PBE0-D3(BJ)": 64.4, "r²SCAN-D4": 59.4, "LC-ωPBE-D3(BJ)": 61.5, "ωB97M-V in C-PCM": 61.0}], "agreement": {"margin": 4.0, "all methods": {"on_each_member's_sign": {"agree": 2, "disagree": 0}, "on_each_pair's_order": {"agree": 1, "disagree": 0}}, "PBE0-D3(BJ) against ωB97M-V": {"on_each_member's_sign": {"agree": 2, "disagree": 0}, "on_each_pair's_order": {"agree": 1, "disagree": 0}, "mean_difference": 5.2, "mean_absolute_difference_as_percent_of_the_mean_size": 9.6, "mean_absolute_difference_in_changes_between_members_as_percent_of_their_mean_size": 32.2}, "r²SCAN-D4 against ωB97M-V": {"on_each_member's_sign": {"agree": 2, "disagree": 0}, "on_each_pair's_order": {"agree": 1, "disagree": 0}, "mean_difference": 2.05, "mean_absolute_difference_as_percent_of_the_mean_size": 7.6, "mean_absolute_difference_in_changes_between_members_as_percent_of_their_mean_size": 58.0}, "LC-ωPBE-D3(BJ) against ωB97M-V": {"on_each_member's_sign": {"agree": 2, "disagree": 0}, "on_each_pair's_order": {"agree": 1, "disagree": 0}, "mean_difference": 3.5, "mean_absolute_difference_as_percent_of_the_mean_size": 6.4, "mean_absolute_difference_in_changes_between_members_as_percent_of_their_mean_size": 49.0}, "ωB97M-V in C-PCM against ωB97M-V": {"on_each_member's_sign": {"agree": 2, "disagree": 0}, "on_each_pair's_order": {"agree": 1, "disagree": 0}, "mean_difference": 0.0, "mean_absolute_difference_as_percent_of_the_mean_size": 0.9, "mean_absolute_difference_in_changes_between_members_as_percent_of_their_mean_size": 7.0}}}, {"quantity": "the path's highest free energy above the separate reactants at 25 °C, in kJ/mol", "methods_and_checks": ["Each cluster is a free molecule, whose name gives the bond that breaks after a dash, or as atoms 1 and 2 of its SMILES, and one step's rate isn't a film's etch rate. The functionals' values are def2-TZVPD single points by PySCF 2.15.1, in SMD water unless another continuum is named, on B3LYP-D4's structures, which a learned potential proposed, and with B3LYP-D4's vibrations. Any CCSD(T) is Psi4 1.11's DLPNO, with MP2's correction to the basis limit and ωB97M-V's solvation. The separate reactants are the cluster alone, and the etchant with its waters, each at 1 mol/L but for water, which is pure. Every method's barrier is along the path whose top is the lowest found by ωB97M-V, though it may start from a minimum beside that path, and every method's highest free energy is on that same path, which needn't be the lowest by the other methods. These calculations missed their check against measurements. ωB97M-V's barriers are 13 kJ/mol (17%) off on average for molecules in water, and order 49 of 53 clearly different pairs rightly, but its differences are about as far off as the measured ones are large. Against films' etch rates it's 27 kJ/mol (30%) off for Si, Ge and their compounds, and 44 (54%) too low for metals' oxides. It orders only 24 of 35 clear pairs of films rightly, and wrongly makes nitride faster than silica in dilute HF, and Ge slower than Si in H₂O₂.", "Water's own path also runs in such a bath, so a barrier above water's doesn't mean that this etchant slows the step."], "members": [{"member": "Si(OH)₃–NH₂", "ωB97M-V": 47.2, "PBE0-D3(BJ)": 48.0, "r²SCAN-D4": 44.6, "LC-ωPBE-D3(BJ)": 54.2, "CCSD(T)": 51.5, "ωB97M-V in C-PCM": 42.5}, {"member": "Si(OH)₃–NHSiH₃", "ωB97M-V": 49.3, "PBE0-D3(BJ)": 46.6, "r²SCAN-D4": 41.7, "LC-ωPBE-D3(BJ)": 51.7, "ωB97M-V in C-PCM": 44.0}], "agreement": {"margin": 4.0, "all methods": {"on_each_member's_sign": {"agree": 2, "disagree": 0}, "on_each_pair's_order": {"agree": 0, "disagree": 0, "too_close_to_tell": 1}}, "PBE0-D3(BJ) against ωB97M-V": {"on_each_member's_sign": {"agree": 2, "disagree": 0}, "on_each_pair's_order": {"agree": 0, "disagree": 0, "too_close_to_tell": 1}, "mean_difference": -0.95, "mean_absolute_difference_as_percent_of_the_mean_size": 3.6, "mean_absolute_difference_in_changes_between_members_as_percent_of_their_mean_size": null}, "r²SCAN-D4 against ωB97M-V": {"on_each_member's_sign": {"agree": 2, "disagree": 0}, "on_each_pair's_order": {"agree": 0, "disagree": 0, "too_close_to_tell": 1}, "mean_difference": -5.1, "mean_absolute_difference_as_percent_of_the_mean_size": 10.6, "mean_absolute_difference_in_changes_between_members_as_percent_of_their_mean_size": null}, "LC-ωPBE-D3(BJ) against ωB97M-V": {"on_each_member's_sign": {"agree": 2, "disagree": 0}, "on_each_pair's_order": {"agree": 0, "disagree": 0, "too_close_to_tell": 1}, "mean_difference": 4.7, "mean_absolute_difference_as_percent_of_the_mean_size": 9.7, "mean_absolute_difference_in_changes_between_members_as_percent_of_their_mean_size": null}, "ωB97M-V in C-PCM against ωB97M-V": {"on_each_member's_sign": {"agree": 2, "disagree": 0}, "on_each_pair's_order": {"agree": 0, "disagree": 0, "too_close_to_tell": 1}, "mean_difference": -5.0, "mean_absolute_difference_as_percent_of_the_mean_size": 10.4, "mean_absolute_difference_in_changes_between_members_as_percent_of_their_mean_size": null}}}]}